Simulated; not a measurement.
{"property": "segregation of a dopant, solute or vacancy to a planar fault", "host": "RhAl", "host_structure": "B2", "fault": "antiphase boundary on (1 1 0), with a shift of 1/2[1 -1 1]", "guest": "Fe on a site of Al", "series": ["Guests on sites of Al at the antiphase boundary on (1 1 0), with a shift of 1/2[1 -1 1] in B2 RhAl"], "definition": "A segregation energy is that of the cell with the guest at a site, less that with it at the reference, 11.6 Å from the fault's middle. A negative one means that the fault binds the guest. As the clean fault relaxed, its two sides moved 0.8 Å sideways from the ideal structure's.", "method": "r²SCAN, with plane waves and PAW, in a fixed periodic cell of 132 sites, in which the faults lie 23 Å apart and the guest 8.4 Å from its images. The learned potential PET-MAD, which knows no charge, relaxed 15 starts, with the guest or its neighbours pushed off each site. r²SCAN relaxed every atom, from each ideal site, keeping each start's symmetry. The plane waves faded out smoothly about a cutoff of 510 eV, with Gaussian smearing of 0.2 eV, and energies are taken to zero width. It was relaxed on 3×3×1 k-points, and its energy is on 9×8×2. The DFT code's search for lower electronic states ran on each final structure, on the coarser mesh, and included magnetic ones. PBEsol and RPBE repeated the main sites as single points on r²SCAN's structures, at 390 and 390 eV. The structures were scaled by 0.998 for PBEsol and 1.014 for RPBE, which brings the pure host to that functional's own volume. There is no spin–orbit coupling, and no vibration or temperature. Neighbours are listed out to 3.15 Å, or to 1.22 times the nearest one's distance if that is more.", "known_errors": "These segregation energies haven't been checked against measurements. Wider or longer cells, or denser k-meshes, moved the energies of ten substitutional solutes in nonmagnetic elemental metals by 0.005 eV (5%) on average, and at most by 0.02. Larger cells weren't tried in compounds. A search with three times the starts and no symmetry changed one of 13 cases drawn at random, none of them an interstitial, by over 0.01 eV. That was Ni in TiN, by 0.06, which can leave its site in several directions. A metal's expansion is an estimate, corrected by the finer mesh's stress and a guessed stiffness, and can differ by 0.05 Å from its relaxed structure's.", "segregation_energy_on_the_site_nearest_the_fault's_middle_eV": {"r2SCAN": 0.047, "PBEsol": 0.068, "RPBE": 0.086}, "agreement": "The methods agree on the sign. They span 0.039, or 58% of their mean size.", "sites": [{"height_ang": 1.07, "segregation_energy_eV": {"r2SCAN": 0.047, "PBEsol": 0.068, "RPBE": 0.086}, "r2SCAN": {"without_the_guest": {"neighbours_ang": "1 Rh at 2.560, 2 Rh at 2.568, 2 Rh at 2.594, 2 Rh at 2.648, 2 Al at 2.847, 1 Al at 2.946, 2 Al at 2.979, 1 Al at 3.026", "bader_charge_e": 2.0}, "neighbours_ang": "1 Rh at 2.541, 2 Rh at 2.562, 2 Rh at 2.606, 2 Rh at 2.683, 2 Al at 2.809, 3 Al at 2.968, 1 Al at 3.037", "move_off_the_site_ang": 0.04, "bader_charge_e": 0.64, "moment_muB": 3.34, "segregation_on_the_coarser_mesh_eV": 0.02}}, {"height_ang": 3.18, "segregation_energy_eV": {"r2SCAN": 0.053, "PBEsol": 0.05, "RPBE": 0.074}, "r2SCAN": {"without_the_guest": {"neighbours_ang": "2 Rh at 2.518, 4 Rh at 2.580, 2 Rh at 2.621, 1 Al at 2.946, 2 Al at 2.979, 1 Al at 2.987, 1 Al at 3.003, 1 Al at 3.026", "bader_charge_e": 2.14}, "neighbours_ang": "2 Rh at 2.526, 2 Rh at 2.583, 2 Rh at 2.591, 2 Rh at 2.633, 1 Al at 2.938, 3 Al at 2.972, 1 Al at 2.995, 1 Al at 3.016", "move_off_the_site_ang": 0.0, "bader_charge_e": 0.72, "moment_muB": 3.31, "segregation_on_the_coarser_mesh_eV": 0.031}}, {"height_ang": 5.31, "segregation_energy_eV": {"r2SCAN": 0.087}, "r2SCAN": {"without_the_guest": {"neighbours_ang": "2 Rh at 2.539, 4 Rh at 2.580, 2 Rh at 2.595, 3 Al at 2.979, 2 Al at 2.986, 1 Al at 3.003", "bader_charge_e": 2.15}, "neighbours_ang": "2 Rh at 2.553, 4 Rh at 2.588, 2 Rh at 2.604, 1 Al at 2.963, 3 Al at 2.970, 1 Al at 2.983, 1 Al at 2.998", "move_off_the_site_ang": 0.01, "bader_charge_e": 0.72, "moment_muB": 3.33, "segregation_on_the_coarser_mesh_eV": 0.066}}, {"height_ang": 9.53, "segregation_energy_eV": {"r2SCAN": 0.011}, "r2SCAN": {"without_the_guest": {"neighbours_ang": "2 Rh at 2.570, 6 Rh at 2.580, 5 Al at 2.979, 1 Al at 2.984", "bader_charge_e": 2.15}, "neighbours_ang": "2 Rh at 2.584, 6 Rh at 2.592, 5 Al at 2.968, 1 Al at 2.972", "move_off_the_site_ang": 0.0, "bader_charge_e": 0.7, "moment_muB": 3.29, "segregation_on_the_coarser_mesh_eV": 0.007}}, {"height_ang": 11.64, "role": "the reference", "stands_at_eV": 0.0, "r2SCAN": {"without_the_guest": {"neighbours_ang": "8 Rh at 2.579, 6 Al at 2.979", "bader_charge_e": 2.15}, "neighbours_ang": "8 Rh at 2.591, 6 Al at 2.968", "move_off_the_site_ang": 0.0, "bader_charge_e": 0.7, "moment_muB": 3.29}}], "relaxation_volume_at_the_reference_from_the_cell's_pressure_r2SCAN_ang3": 0.2, "clean_fault_r2SCAN": {"energy_mJ_per_m2": 744, "expansion_along_the_normal_ang": 0.2, "volume_for_each_site_ang3": 13.33}, "perfect_crystal_r2SCAN": {"space_group": "Pm-3m (221)", "unstrained_cell_to_which_the_indices_refer": {"a_ang": 2.979, "b_ang": 2.979, "c_ang": 2.979, "alpha": 90.0, "beta": 90.0, "gamma": 90.0}, "bulk_modulus_at_fixed_shape_and_sites_GPa": 213}, "structures_r2SCAN": {"about": "The atoms are those nearest the guest, in Å from it, with z along the fault's normal.", "cell_ang": [[0.0, 8.425, 0.0], [-8.936, 0.0, 0.0], [-1.489, 0.828, 23.366]], "at_a_height_of_1.07_ang": ["Fe 0.000 0.000 0.000", "Rh 0.004 1.141 -2.270", "Rh 1.490 -2.080 0.123", "Rh -1.489 -2.081 0.125", "Rh -1.484 2.138 0.114", "Rh 1.486 2.137 0.114", "Rh -1.490 -0.044 2.229", "Rh 1.494 -0.044 2.228", "Al -1.488 -0.958 -2.181", "Al 1.491 -0.957 -2.182", "Al -2.965 0.016 0.041", "Al 0.001 2.053 2.146", "Al 2.969 0.017 0.040", "Al 0.002 -2.140 2.155", "Rh 0.003 -3.081 -2.267", "Rh -2.971 1.133 -2.266", "Rh 2.978 1.133 -2.266", "Al 0.002 -4.198 0.037", "Al -1.494 3.261 -2.188", "Al 1.497 3.261 -2.188", "Al -2.976 2.065 2.152", "Al 2.979 2.065 2.152", "Al -2.978 -2.148 2.155", "Al 2.981 -2.148 2.154", "Al 0.002 -0.054 4.280", "Rh 0.002 -0.900 -4.372", "Al -1.490 1.203 -4.302", "Al 1.494 1.203 -4.302"], "at_the_reference": ["Fe 0.000 0.000 0.000", "Rh 1.496 0.000 2.113", "Rh -1.496 0.000 -2.113", "Rh -1.497 0.000 2.115", "Rh 1.497 0.000 -2.115", "Rh 1.497 -2.116 -0.001", "Rh 1.497 2.117 -0.001", "Rh -1.497 -2.117 0.001", "Rh -1.497 2.116 0.001", "Al 2.967 0.000 0.000", "Al -2.967 0.000 0.000", "Al 0.000 -2.098 -2.099", "Al 0.000 2.098 2.099", "Al 0.000 -2.099 2.100", "Al 0.000 2.099 -2.100", "Al 2.977 2.106 2.107", "Al -2.977 -2.106 -2.107", "Al 2.977 -2.107 2.107", "Al 2.977 -2.106 -2.107", "Al 2.977 2.107 -2.107", "Al -2.977 -2.107 2.107", "Al -2.977 2.106 2.107", "Al -2.977 2.107 -2.107", "Al 0.000 4.213 0.000", "Al -0.001 -0.002 4.218", "Al 0.001 0.002 -4.218"]}, "run_times": ["r²SCAN relaxation of the perfect crystal, in the DFT code (2 atoms): 13 s on 8 vCPUs (AMD EPYC).", "a search of a boundary's structures on the learned potential PET-MAD (22 atoms): 45 s on 16 vCPUs (AMD EPYC).", "r²SCAN relaxation of a fault, with single points of it and of the perfect crystal, in the DFT code (22 atoms): 514 s on 16 vCPUs (AMD EPYC).", "a search of a guest's sites and forms on the learned potential PET-MAD (132 atoms): 30 s on 16 vCPUs (Intel Xeon).", "r²SCAN runs of the wide cell without a guest, in the DFT code, 2 runs (132 atoms): 329 to 534 s each on 16 vCPUs (AMD EPYC, Intel Xeon 6975P-C).", "r²SCAN relaxation and single point of a guest at one site, in the DFT code, 5 runs (132 atoms): 54 to 64 s each on one H100.", "PBEsol search for the perfect crystal's volume, in the DFT code (2 atoms): 5 s on 8 vCPUs (AMD EPYC).", "PBEsol single points on r²SCAN's structures, in the DFT code (132 atoms): 699 s on 16 vCPUs (Intel Xeon 6975P-C).", "PBEsol single points on r²SCAN's structures, in the DFT code, 2 runs (132 atoms): 33 to 35 s each on one H100.", "RPBE search for the perfect crystal's volume, in the DFT code (2 atoms): 7 s on 8 vCPUs (AMD EPYC).", "RPBE single points on r²SCAN's structures, in the DFT code (132 atoms): 1,623 s on 16 vCPUs (Intel Xeon Platinum 8488C).", "RPBE single points on r²SCAN's structures, in the DFT code, 2 runs (132 atoms): 35 s each on one H100."]}